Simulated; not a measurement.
{"subject": "Segregation of V to the Σ19 (116)[1-10] symmetric tilt boundary of Mo (bcc)", "series": ["Guests at the Σ19 (116)[1-10] symmetric tilt boundary of Mo (bcc), in which the guest changes", "V at the grain boundaries of Mo (bcc), in which the boundary changes", "V at the Σ19 (116)[1-10] symmetric tilt boundary of bcc metals, in which the host changes"], "method": "Plane-wave PAW r²SCAN, at a cutoff of 450 eV, with no spin–orbit coupling, zero-point energy or entropy. The periodic cell has 108 sites and one guest for every 0.61 nm² of the boundary, 8.2 Å from its images. Its size is fixed, and its second boundary, whose atoms are held, is 14.1 Å away. The learned potential PET-MAD proposed forms at the boundary from 30 starts. r²SCAN relaxed 7 of those forms, mostly the likeliest to be lowest. The perfect crystal, in a cell of 128 sites, was searched likewise. The starts had the guest both on sites and in holes, and an atom that it replaces goes to the perfect crystal. A guest beside a vacancy wasn't tried, and a large one may lie lower there. Relaxations ran to 0.015 eV/Å, looser than the program's default, on 6 k-points with a Gaussian smearing of 0.25 eV. Each energy is a single point on 32 k-points, at a smearing of 0.15 eV, with a search for lower electronic states, extrapolated to no smearing. In those the program solves a few k-points and interpolates to the rest, which isn't its default, and the search's trials take a coarser mesh. The other cells' meshes are about as dense. The other methods are such single points on r²SCAN's lowest structures, scaled to their own volume of Mo: PBEsol (360 eV, lengths × 0.9932) and RPBE (360 eV, lengths × 1.008). Neighbours are an element's atoms up to 1.25 times as far as its nearest. A segregation energy is a form's energy less that of the guest's lowest form in the perfect crystal, so a negative one means that the boundary binds it. Whether the guest would dissolve or precipitate isn't tested.", "known_errors": "In our tests on 14 cases in metals, twice the area moved the lowest segregation energy by 0.04 eV on average (6% of the mean size, and at most 0.20 eV), and the change in the work of separation by 0.05 eV on average (5% of the mean size, and at most 0.39 eV). Harder searches on other potentials found a form over 0.05 eV lower, in the bulk or at the boundary, in none of 40 random cases, and on the faces in 1 of 40.", "lab_check": "This sort missed its lab check, of segregation energies in metals. Differences between guests' enthalpies in one metal were off by 0.43 eV, or 139% of their measured size. The median of three of our higher-energy boundaries stood for a polycrystal. Ours is the lowest site's energy at 0 K, while a measurement is made hot, and averages over many sites.", "clean_boundary": {"method": "r²SCAN", "crystal": "bcc", "sigma": 19, "disorientation_deg": 26.53, "energy_J_m2": 2.155, "excess_volume_A": 0.3, "work_of_separation_J_m2": 4.65, "roomiest_hole_radius_A": 2.23, "roomiest_hole_radius_in_the_bulk_A": 1.76, "repeat_in_coincidence_cells": 1, "found_by": "A search of 2,052 trials on interatomic potentials, ranked by the learned PET-MAD, varied the grains' slide, the boundary's number of atoms and its repeat, at the crystal's composition. r²SCAN relaxed the lowest candidates, and this is the lowest of those that ended soundly, or the simplest that ties with it. Another form lies within 3% of its energy."}, "in_the_perfect_crystal": [{"form": "in place of Mo", "r²SCAN": {"site_without_the_guest": {"neighbours": "14 Mo at a mean 2.91 Å", "Voronoi_volume_A3": 15.6}, "guest_to_neighbours_A": {"Mo": [2.71, 2.71, 2.71, 2.71, 2.71, 2.71, 2.71, 2.71, 3.14, 3.14, 3.14, 3.14, 3.14, 3.14]}, "guest_Voronoi_volume_A3": 15.4, "largest_move_of_the_host_A": 0.02, "guest_Bader_charge_e": 0.74, "guest_Hirshfeld_moment_muB": 0.0}, "PBEsol": {"guest_Hirshfeld_moment_muB": 0.0}, "RPBE": {"guest_Hirshfeld_moment_muB": 0.0}}], "at_the_boundary": [{"form": "in place of Mo, 0.5 Å from the plane (the tightest site)", "such_places_per_nm2": 3.27, "r²SCAN": {"site_without_the_guest": {"neighbours": "11 Mo at a mean 2.75 Å", "Voronoi_volume_A3": 14.7}, "guest_to_neighbours_A": {"Mo": [2.46, 2.48, 2.58, 2.6, 2.6, 2.62, 2.62, 2.82, 2.88, 3.06, 3.06]}, "guest_Voronoi_volume_A3": 13.9, "largest_move_of_the_host_A": 0.12, "guest_Bader_charge_e": 0.49, "guest_Hirshfeld_moment_muB": 0.0, "segregation_energy_eV": -0.3}, "PBEsol": {"guest_Hirshfeld_moment_muB": 0.0}, "RPBE": {"guest_Hirshfeld_moment_muB": 0.0}}, {"form": "in place of Mo, 0.9 Å from the plane", "such_places_per_nm2": 3.27, "r²SCAN": {"site_without_the_guest": {"neighbours": "11 Mo at a mean 2.79 Å", "Voronoi_volume_A3": 15.7}, "guest_to_neighbours_A": {"Mo": [2.47, 2.57, 2.59, 2.59, 2.62, 2.63, 2.63, 2.78, 2.9, 3.09, 3.09]}, "guest_Voronoi_volume_A3": 14.3, "largest_move_of_the_host_A": 0.21, "guest_Bader_charge_e": 0.52, "guest_Hirshfeld_moment_muB": 0.0, "segregation_energy_eV": -0.12}}, {"form": "in place of Mo, 3.3 Å from the plane", "such_places_per_nm2": 3.27, "r²SCAN": {"site_without_the_guest": {"neighbours": "14 Mo at a mean 2.90 Å", "Voronoi_volume_A3": 15.5}, "guest_to_neighbours_A": {"Mo": [2.64, 2.66, 2.67, 2.67, 2.68, 2.68, 2.84, 2.91, 2.93, 3.04, 3.16, 3.16, 3.16, 3.16]}, "guest_Voronoi_volume_A3": 15.2, "largest_move_of_the_host_A": 0.03, "guest_Bader_charge_e": 0.76, "guest_Hirshfeld_moment_muB": 0.0, "segregation_energy_eV": 0.02}}, {"form": "in place of Mo, 1.9 Å from the plane", "such_places_per_nm2": 3.27, "r²SCAN": {"site_without_the_guest": {"neighbours": "13 Mo at a mean 2.88 Å", "Voronoi_volume_A3": 15.7}, "guest_to_neighbours_A": {"Mo": [2.59, 2.62, 2.63, 2.63, 2.65, 2.65, 2.73, 2.85, 2.98, 3.16, 3.16]}, "guest_Voronoi_volume_A3": 15.3, "largest_move_of_the_host_A": 0.06, "guest_Bader_charge_e": 0.69, "guest_Hirshfeld_moment_muB": 0.0, "segregation_energy_eV": 0.03}}, {"form": "in place of Mo, 3.8 Å from the plane", "such_places_per_nm2": 3.27, "r²SCAN": {"site_without_the_guest": {"neighbours": "14 Mo at a mean 2.90 Å", "Voronoi_volume_A3": 15.5}, "guest_to_neighbours_A": {"Mo": [2.65, 2.68, 2.68, 2.68, 2.69, 2.7, 2.81, 2.82, 2.95, 3.07, 3.14, 3.14, 3.15, 3.15]}, "guest_Voronoi_volume_A3": 15.2, "largest_move_of_the_host_A": 0.04, "guest_Bader_charge_e": 0.76, "guest_Hirshfeld_moment_muB": 0.0, "segregation_energy_eV": 0.03}}, {"form": "in place of Mo, 3.7 Å from the plane", "such_places_per_nm2": 3.27, "r²SCAN": {"site_without_the_guest": {"neighbours": "13 Mo at a mean 2.89 Å", "Voronoi_volume_A3": 15.7}, "guest_to_neighbours_A": {"Mo": [2.6, 2.68, 2.72, 2.72, 2.72, 2.73, 2.73, 2.76, 3.12, 3.12, 3.14, 3.16, 3.16]}, "guest_Voronoi_volume_A3": 15.4, "largest_move_of_the_host_A": 0.05, "guest_Bader_charge_e": 0.72, "guest_Hirshfeld_moment_muB": 0.0, "segregation_energy_eV": 0.07}}, {"form": "in place of Mo, 1.0 Å from the plane (the roomiest site)", "such_places_per_nm2": 3.27, "r²SCAN": {"site_without_the_guest": {"neighbours": "11 Mo at a mean 2.99 Å", "Voronoi_volume_A3": 19.6}, "guest_to_neighbours_A": {"Mo": [2.62, 2.69, 2.79, 2.79, 2.93, 3.08, 3.11, 3.11, 3.23, 3.23, 3.27]}, "guest_Voronoi_volume_A3": 19.6, "largest_move_of_the_host_A": 0.02, "guest_Bader_charge_e": 0.78, "guest_Hirshfeld_moment_muB": 1.25, "segregation_energy_eV": 0.4}}], "lowest_form": {"segregation_energy_eV": {"r²SCAN": -0.3, "PBEsol": -0.32, "RPBE": -0.24}, "agreement": "The methods agree on the sign. In r²SCAN, PBEsol and RPBE the boundary binds the guest. They span 0.08 eV, or 25% of the largest."}, "cohesion": {"method": "The cell is parted at the weakest cut that was found for the clean boundary (others may be as weak) by 13 Å of vacuum, with a dipole correction, and relaxed. The change in the work of separation is the guest's energy on the faces less that in its lowest form at the boundary (Rice and Wang's measure), so a positive one strengthens it and a negative one embrittles it. This is ideal brittle parting, with no plasticity, and it matters only as far as the guest gathers there. r²SCAN relaxed 6 of the potential's forms on the faces. Some places that would also draw an added Mo atom out of the perfect crystal aren't counted for an added guest.", "lab_check": "This sort passed its lab check, of the sign of a guest's effect on cohesion in metals. Most of those measurements are loose, and the size of the change is unchecked.", "with_the_guest_in_its_lowest_form_on_or_just_under_either_face": {"form": "in place of Mo, 0.4 Å beneath the outermost plane of a face, though open to the vacuum", "r²SCAN": {"site_without_the_guest": {"neighbours": "5 Mo at a mean 2.67 Å"}, "guest_to_neighbours_A": {"Mo": [2.64, 2.67, 2.67, 2.67, 3.04, 3.14, 3.14, 3.21, 3.21]}, "largest_move_of_the_host_A": 0.06, "guest_Bader_charge_e": 0.56, "guest_Hirshfeld_moment_muB": 2.2, "change_in_work_function_eV": -0.04, "segregation_energy_eV": -0.07}, "PBEsol": {"guest_Hirshfeld_moment_muB": 1.32}, "RPBE": {"guest_Hirshfeld_moment_muB": 1.77}, "change_in_work_of_separation_eV_per_guest": {"r²SCAN": 0.24, "PBEsol": 0.51, "RPBE": 0.38}, "at_this_coverage": {"r²SCAN": {"J_m2": 0.06, "percent_of_the_clean_work": 1.4}}, "agreement": "The methods agree on the sign. In r²SCAN, PBEsol and RPBE it raises the work of separation of the boundary. They span 0.27 eV, or 53% of the largest."}, "with_the_guest_left_where_that_cut_finds_it": {"form": "in place of Mo, in the outermost plane of a face", "r²SCAN": {"site_without_the_guest": {"neighbours": "5 Mo at a mean 2.65 Å"}, "guest_to_neighbours_A": {"Mo": [2.56, 2.64, 2.64, 2.65, 2.99, 3.03, 3.03]}, "largest_move_of_the_host_A": 0.12, "guest_Bader_charge_e": 0.44, "guest_Hirshfeld_moment_muB": 1.9, "change_in_work_function_eV": -0.01, "segregation_energy_eV": 0.11}, "PBEsol": {"guest_Hirshfeld_moment_muB": 0.0}, "RPBE": {"guest_Hirshfeld_moment_muB": 1.05}, "change_in_work_of_separation_eV_per_guest": {"r²SCAN": 0.41, "PBEsol": 0.54, "RPBE": 0.48}, "at_this_coverage": {"r²SCAN": {"J_m2": 0.11, "percent_of_the_clean_work": 2.3}}, "agreement": "The methods agree on the sign. In r²SCAN, PBEsol and RPBE it raises the work of this parting, which isn't the easiest. They span 0.13 eV, or 24% of the largest."}}, "structure": {"about": "The lowest form at the boundary, relaxed in r²SCAN, in Å, from the guest outwards. The boundary is normal to z.", "cell": [[4.456, 6.867, 0.0], [-4.456, 6.867, 0.0], [0.0, 0.0, 28.196]], "atoms": "V 0.00 0.00 0.00; Mo 0.00 -1.91 -1.55; Mo 0.00 -1.83 1.68; Mo 0.00 2.54 0.46; Mo 2.19 0.38 -1.35; Mo -2.19 0.38 -1.35; Mo 2.21 0.39 1.36; Mo -2.21 0.39 1.36; Mo 0.00 0.75 -2.71; Mo 0.00 0.77 2.78; Mo -2.23 -2.10 0.00; Mo 2.23 -2.10 0.00; Mo -2.22 -1.50 -3.16; Mo 2.23 -1.50 -3.16; Mo 2.23 -1.44 3.22; Mo -2.23 -1.44 3.22; Mo -2.23 2.89 -2.09; Mo 2.23 2.89 -2.09; Mo 2.23 2.91 2.11; Mo -2.23 2.91 2.11; Mo 0.00 -4.25 0.49; Mo 0.00 -1.12 -4.69; Mo 0.00 3.23 -3.64; Mo 0.00 -1.06 4.76; Mo 2.23 1.08 -4.24; Mo -2.22 1.08 -4.24; Mo 0.00 3.27 3.70; Mo -2.23 1.12 4.29; Mo 2.23 1.12 4.29; Mo 0.00 -3.64 -3.63; Mo 0.00 -3.59 3.70; Mo 0.00 4.93 -1.58; Mo 0.00 5.00 1.68; Mo 0.00 1.41 -5.73; Mo 0.00 1.48 5.79; Mo -2.23 -3.29 -5.21; Mo 2.23 -3.29 -5.21; Mo -2.23 -3.23 5.24; Mo 2.23 -3.23 5.24; Mo 2.23 -0.76 -6.24; Mo -2.23 -0.76 -6.24; Mo 0.00 -6.09 2.80; Mo 0.00 -6.12 -2.73; Mo 2.23 -0.69 6.30; Mo -2.23 -0.69 6.30; Mo 0.00 -6.82 -0.01; Mo 0.00 -2.94 -6.72; Mo 0.00 -2.87 6.79; Mo 0.00 5.75 -4.69; Mo 0.00 5.80 4.76; Mo 0.00 -0.41 -7.77; Mo 0.00 3.92 -6.73; Mo 2.23 1.77 -7.28; Mo -2.23 1.77 -7.28; Mo 0.00 -0.32 7.83; Mo 0.00 4.00 6.79; Mo 2.23 1.85 7.34; Mo -2.23 1.85 7.34; Mo 0.00 -5.39 5.79; Mo 0.00 -5.46 -5.73; Mo 2.23 -2.58 -8.27; Mo -2.23 -2.58 -8.27; Mo -2.23 -2.50 8.33; Mo 2.23 -2.50 8.33; Mo 0.00 2.13 -8.82; Mo 0.00 2.20 8.86; Mo -2.23 -0.04 -9.31; Mo 2.23 -0.04 -9.31; Mo -2.23 0.05 9.39; Mo 2.23 0.05 9.39; Mo 0.00 -4.74 -8.82; Mo 0.00 -4.66 8.86; Mo 0.00 -2.23 -9.78; Mo 0.00 -2.16 9.82; Mo 0.00 6.46 -7.77; Mo 0.00 6.54 7.83; Mo 0.00 4.64 -9.78; Mo 0.00 0.32 -10.86; Mo 2.23 2.48 -10.36; Mo -2.23 2.48 -10.36; Mo 0.00 4.71 9.82; Mo 0.00 0.44 10.92; Mo -2.23 2.57 10.44; Mo 2.23 2.57 10.44; Mo 2.23 -1.89 -11.27; Mo -2.23 -1.89 -11.27; Mo -2.23 -1.81 11.32; Mo 2.23 -1.81 11.32; Mo 0.00 2.83 -11.95; Mo 0.00 2.91 11.99; Mo 2.23 0.72 -12.39; Mo -2.23 0.72 -12.39; Mo 0.00 -4.04 -11.95; Mo 0.00 -3.96 11.99; Mo 0.00 -6.43 10.92; Mo 0.00 -6.55 -10.86; Mo 2.23 0.86 12.53; Mo -2.23 0.86 12.53; Mo 0.00 -1.44 12.71; Mo 0.00 -1.54 -12.73; Mo 0.00 5.33 -12.73; Mo 0.00 5.43 12.71; Mo 2.23 3.13 -13.57; Mo -2.23 3.13 -13.57; Mo 0.00 1.00 -14.10; Mo 2.23 -1.18 14.09; Mo -2.23 -1.18 14.09; Mo 0.00 -5.87 -14.10"}, "run_times": ["relaxations with the learned potential PET-MAD, which propose the guest's sites, 3 runs (108 to 128 atoms): 73 to 98 s each on 16 vCPUs (AMD EPYC, Intel Xeon).", "r²SCAN relaxation, 12 runs (108 to 128 atoms): 177 to 995 s each on 8 vCPUs (AMD EPYC, AMD EPYC 9755, Intel Xeon).", "r²SCAN relaxation, 3 runs (108 to 129 atoms): 419 to 1,002 s each on 16 vCPUs (AMD EPYC 9755, Intel Xeon).", "r²SCAN single point, with a search for lower electronic states, in the DFT code, 10 runs (108 to 128 atoms): 340 to 3,079 s each on 16 vCPUs (AMD EPYC, AMD EPYC 9755, Intel Xeon).", "PBEsol stresses of the perfect crystal, for its lattice, in the DFT code (1 atoms): 5 s on 16 vCPUs (AMD EPYC).", "PBEsol single point, with a search for lower electronic states, in the DFT code (128 atoms): 242 s on 16 vCPUs (Intel Xeon).", "PBEsol single point, with a search for lower electronic states, in the DFT code (128 atoms): 25 s on one H200.", "RPBE stresses of the perfect crystal, for its lattice, in the DFT code (1 atoms): 4 s on 16 vCPUs (AMD EPYC).", "RPBE single point, with a search for lower electronic states, in the DFT code (128 atoms): 382 s on 16 vCPUs (Intel Xeon).", "RPBE single point, with a search for lower electronic states, in the DFT code (128 atoms): 15 s on one H200.", "r²SCAN relaxation, in which at least one calculation stopped for want of memory: 822 s on 8 vCPUs (Intel Xeon).", "PBEsol single point, with a search for lower electronic states, in the DFT code, 2 runs (108 atoms): 491 to 613 s each on 8 vCPUs (Intel Xeon).", "RPBE single point, with a search for lower electronic states, in the DFT code, 2 runs (108 atoms): 717 to 1,659 s each on 8 vCPUs (Intel Xeon).", "r²SCAN relaxation, 6 runs (108 atoms): 27 to 39 s each on one H100.", "r²SCAN single point, with a search for lower electronic states, in the DFT code (108 atoms): 53 s on one H200.", "r²SCAN single point, with a search for lower electronic states, in the DFT code, 3 runs (108 atoms): 44 to 54 s each on one H100.", "PBEsol single point, with a search for lower electronic states, in the DFT code, 3 runs (108 atoms): 23 to 45 s each on one H100.", "RPBE single point, with a search for lower electronic states, in the DFT code, 3 runs (108 atoms): 25 to 32 s each on one H100."]}